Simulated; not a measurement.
{"formula": "SnBi3", "space_group": "R-3m", "property": "plasma frequency and Fermi velocity", "method": {"name": "r²SCAN+rVV10", "program": "The DFT code and BoltzTraP2 26.3.1", "known_error": "In our tests on 28 metals, its plasma frequencies missed the measured ones by 13% in the median and were mostly too high, most of all in the magnets Fe and FeSn, at 1.7 and 2.6 times the measured."}, "notes": ["BoltzTraP2 interpolated the bands from 1782 irreducible k-points. The sums over the Fermi surface are at 300 K, without spin–orbit coupling. The plasma frequency is Drude's, unscreened. All electrons are taken to have one mean free path λ, which isn't calculated. Correlations that make electrons heavier are left out."], "structure": {"cell": {"a": 8.876, "c": 11.759}, "sites": [["Sn", "6c", 0, 0, 0.2369], ["Bi", "18h", 0.1655, 0.8345, 0.5701]], "relaxed_in": "r²SCAN+rVV10", "starting_structure": "a guess, made by putting other elements into another crystal's structure, and relaxing or resizing it with learned potentials"}, "values": {"plasma_frequency_eV": 4.51, "rms_fermi_velocity_1e5_m_per_s": 8.64, "resistivity_times_mean_free_path_1e-16_ohm_m2": 22.5, "lowest_plasma_frequency_eV": 4.22, "highest_plasma_frequency_eV": 4.65, "resistivity_times_mean_free_path_along_best_axis_1e-16_ohm_m2": 21.5, "resistivity_times_mean_free_path_along_worst_axis_1e-16_ohm_m2": 24.7}, "ground_state": {"method": "r²SCAN+rVV10", "program": "dft", "energy_above_hull_meV_per_atom": 62, "magnetic_order": "none"}, "notes_on_the_results": {"notes": ["The plasma frequency is 4.65 eV in the ab plane and 4.22 along c, with a root mean square of 4.51. On their own k-mesh, these sums have 0.35 states per eV and atom at the Fermi level.", "The resistivity times λ is 21.5 × 10⁻¹⁶ Ω m² in the ab plane and 24.7 along c, with a harmonic mean of 22.5.", "The remaining notes are on the crystal's structure and ground state.", "Spin–orbit coupling takes the ground state's density of states at the Fermi level from 0.37 to 0.47 per eV per atom."]}, "run_times": {"this_property": ["r²SCAN+rVV10 single point with band energies, 9 runs (8 atoms, 196 k-points): from 7 s (bands at 44 k-points) to 44 s (bands at 1,782 k-points) on 16 vCPUs (AMD EPYC), summing to 2.9 min.", "BoltzTraP2, band interpolation and Boltzmann transport, 5 runs (8 atoms): from 5 s (5 bands, 44 irreducible k-points) to 30 s (7 bands, 1,782 irreducible k-points) on 4 vCPUs (AMD EPYC), summing to 71 s.", "Together these used 51 vCPU-minutes."]}}